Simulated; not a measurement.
{"material": "Pmc2₁ AlInN₂(110) [wurtzite (10-10)] on P-3m1 SrZn₂As₂(10-11)", "family": "junctions of semiconductors and insulators", "design": {"substrate": "SrZn2As2", "film": "AlInN2", "fit": 1}, "method": "One abrupt interface between two stoichiometric slabs in vacuum, at 0 K, with the film strained to the substrate. Indices are on the axes of each space group's standard setting. Each crystal was relaxed beforehand in r²SCAN+rVV10 in VASP. The learned potential PET-MAD ranked its faces and endings, and with D3 chose the arrangement, and but for magnetic metals and some other magnets set the film's thinning and inner displacements and each slab's far face, which DFT holds as they are. r²SCAN+rVV10 in our DFT code (PAW, 480 eV, dipole correction) relaxed up to 6 Å on each side of the interface, and the same atoms of each slab alone, for up to three pairs of endings. The values are those of the pair with the highest work of separation less the cost of its two cuts, which is the potential's less what the bare slabs gain in DFT. Band edges are those of the unstrained bulk crystals in HSE06, plus any spin–orbit shift from r²SCAN in VASP, lined up by the atoms' potentials in each slab's middle, and followed to the interface along any field there.", "check_against_measurements": {"summary": "The valence offsets were compared with published measurements on 103 pairs, whatever face was measured, and the conduction offsets on 40, many of them derived from measured gaps. They were 0.91 and 0.93 eV off (root mean square). Half of the valence offsets were within 0.38 eV, but 19 missed by over 1 eV, and the worst by 3.9 eV. Sorted afterwards, those with a face that is said to be made neutral by a partly filled plane, or with a warning of a field, did no better than predicting no change, and those with a gap of over 6 eV were about 1.2 eV off. The work and the dipole are unchecked. About a fifth of the library was added after this comparison: most of its magnets, ordered alloys and semimetals, every crystal of over 24 atoms, and those with Pr, Nd or a noble gas.", "properties": {"valence offset": {"bar": "missed, with a mean error in a change of 0.92 eV, against a bar of 0.35 and 1.76 for predicting no change", "least_change_taken_as_resolved": "0.95 eV"}, "conduction offset": {"bar": "missed, with a mean error in a change of 0.70 eV, against a bar of 0.35 and 1.42 for predicting no change", "least_change_taken_as_resolved": "0.95 eV"}}}, "warnings": ["AlInN₂ is a small ordered cell, which stands for a crystal whose mixed atoms are usually disordered. Its gap and band edges may differ from a random one's by a few tenths of an eV.", "Nothing tests how far the two crystals would react in time, or whether this interface could be grown. Other faces, endings or oxygen contents can give very different values."], "substrate": {"formula": "SrZn2As2", "space_group": "P-3m1", "lattice_lengths_A": [4.202, 4.202, 7.247], "face": "(10-11)", "cells_in_the_ending": 1, "outer_planes_before_relaxing": "Zn, SrAs at 0.9 Å, As at 1.2 Å, Zn at 1.9 Å", "on_the_relaxed_bare_face": "each element's outermost atom lies at a depth of 0.0 Å for Zn, 0.1 Å for As and 0.3 Å for Sr", "hse06_gap_eV": 1.09, "r2scan_rvv10_gap_without_spin_orbit_coupling_eV": 0.73, "spin_orbit_coupling_included": true, "bare_ionisation_energy_eV": 3.84, "bare_electron_affinity_eV": 2.75}, "film": {"formula": "AlInN2", "space_group": "Pmc2_1", "lattice_lengths_A": [3.288, 5.762, 5.368], "face": "(110)", "cells_in_the_ending": 1, "outer_planes_before_relaxing": "AlInN₂, AlInN₂ at 1.0 Å, AlInN₂ at 2.9 Å", "on_the_relaxed_bare_face": "each element's outermost atom lies at a depth of 0.0 Å for N, 0.0 Å for In and 0.4 Å for Al", "note": "The lattice lengths are the unstrained crystal's, and the bare levels the strained film's.", "hse06_gap_eV": 2.51, "r2scan_rvv10_gap_without_spin_orbit_coupling_eV": 1.75, "spin_orbit_coupling_included": true, "bare_ionisation_energy_eV": 6.04, "bare_electron_affinity_eV": 3.52}, "fit": "2 cells of AlInN₂(110) on 2 of SrZn₂As₂(10-11), with [1-1-1] along [2-1-1-3], in 68.2 Å² and 182 atoms; the film is strained by +0.0% and −4.3% in the plane and +1.7% along its normal", "values": {"valence_offset_eV": -1.88, "conduction_offset_eV": -0.45, "work_of_separation_J_per_m2": 1.37, "shortest_distance_across_A": 1.95, "interface_dipole_eV": 0.32, "alignment": "staggered (type II), with the lower conduction edge in AlInN₂ and the higher valence edge in SrZn₂As₂"}, "standard_errors": {}, "definitions": {"valence_offset_eV": "The film's valence edge less the substrate's.", "conduction_offset_eV": "The film's conduction edge less the substrate's.", "work_of_separation_J_per_m2": "The energy to part the interface into two relaxed slabs, with the film still strained.", "shortest_distance_across_A": "The shortest distance between an atom of the substrate and one of the film.", "interface_dipole_eV": "How far joining raises the film's levels against the substrate's, from where a common vacuum level puts them."}, "search": ["the learned potential PET-MAD, with D3's dispersion, relaxed 32 placings, and has a work of separation of 1.37 J/m² for this one", "SrZn₂As₂ ends, before relaxing and in one cell of its face, in Zn, SrAs at 0.9 Å, As at 1.2 Å, Zn at 1.9 Å", "AlInN₂ ends, before relaxing and in one cell of its face, in AlInN₂, AlInN₂ at 1.0 Å, AlInN₂ at 2.9 Å", "AlInN₂'s indices are on its ordered cell's axes, and its (110) is the (10-10) face of its parent wurtzite"], "other_endings": [], "bonding": "shortest distance across 1.95 Å (N–Zn, the film's atom first); contacts within 1.17 times their covalent radii and 0.7 Å of both atoms' shortest: N–Zn 2.9 per nm² at 1.95–2.09 Å, N–Sr 2.9 per nm² at 2.55–2.88 Å, Al–As 1.5 per nm² at 2.75 Å, In–As 2.9 per nm² at 2.76–2.80 Å, In–Zn 1.5 per nm² at 2.77 Å, Al–Sr 1.5 per nm² at 3.33 Å", "structure": {"cell_A": [[2.101, 8.109, 0.0], [-8.404, 0.0, 0.0], [0.0, 0.0, 56.0]], "symbols": "Zn As Sr As Zn Zn As Sr As Zn Zn As Sr As Zn Zn As Sr As Zn Zn As Sr As Zn Zn As Sr As Zn Zn As Sr As Zn Zn As Sr As Zn Zn As Sr As Zn Zn As Sr As Zn Zn As Sr As Zn Zn As Sr As Zn Zn As Sr As Zn Zn As Sr As Zn N In Al N N Al In N N In Al N N Al In N N In Al N N Al In N N In Al N N Al In N N In Al N N Al In N N In Al N N Al In N N In Al N N Al In N N In Al N N Al In N N In Al N N Al In N N In Al N N Al In N N In Al N N Al In N N In Al N N Al In N N In Al N N Al In N N In Al N N Al In N", "substrate_atoms": 70, "positions_from_the_learned_potential_A": [[-4.21, 2.88, 7.54], [-2.11, 4.11, 7.69], [-4.21, 6.38, 7.87], [-4.21, 0.54, 8.07], [-2.11, 1.65, 9.0], [-2.1, 4.52, 10.21], [-4.2, 5.74, 10.95], [-2.11, 8.04, 11.18], [-2.1, 2.23, 11.42], [-4.2, 3.44, 12.13], [-4.2, 6.19, 13.46], [-2.1, 7.38, 14.22], [-2.1, 1.58, 14.42], [-4.2, 3.88, 14.62], [-2.1, 5.07, 15.38], [-2.1, 7.83, 16.71], [-2.1, 0.91, 17.47], [-4.2, 3.21, 17.67], [-2.1, 5.51, 17.87], [-4.2, 6.7, 18.63], [-2.1, 1.35, 19.96], [-4.2, 2.54, 20.73], [-2.1, 4.84, 20.93], [-4.2, 7.15, 21.13], [-4.2, 0.23, 21.89], [-4.2, 2.98, 23.22], [-2.12, 4.2, 23.95], [-4.18, 6.54, 24.12], [-4.14, 0.67, 24.37], [-2.17, 2.0, 25.27], [-2.22, 4.7, 26.47], [-4.25, 6.14, 27.09], [-1.79, 7.97, 27.82], [-2.09, 2.62, 27.8], [-4.81, 4.14, 28.26], [-0.0, 2.88, 7.54], [-6.31, 4.11, 7.69], [-0.01, 6.38, 7.87], [-0.01, 0.54, 8.07], [-6.31, 1.65, 9.0], [-6.3, 4.52, 10.21], [-0.0, 5.74, 10.95], [-6.31, 8.04, 11.18], [-6.31, 2.23, 11.42], [0.0, 3.44, 12.13], [-0.0, 6.19, 13.46], [-6.3, 7.38, 14.22], [-6.3, 1.58, 14.42], [-0.0, 3.88, 14.62], [-6.3, 5.07, 15.38], [-6.3, 7.83, 16.71], [-6.3, 0.91, 17.47], [0.0, 3.21, 17.67], [-6.3, 5.51, 17.87], [0.0, 6.7, 18.63], [-6.3, 1.35, 19.96], [0.0, 2.54, 20.73], [-6.3, 4.84, 20.93], [-0.0, 7.15, 21.13], [0.0, 0.23, 21.89], [-0.0, 2.98, 23.22], [-6.3, 4.14, 23.93], [-0.03, 6.47, 24.2], [-0.06, 0.71, 24.41], [-6.26, 1.75, 24.99], [-6.24, 4.91, 26.24], [0.07, 5.62, 27.28], [-0.18, 0.17, 27.52], [-6.02, 2.13, 27.41], [0.39, 3.23, 28.28], [-4.62, 1.51, 48.45], [-1.2, 8.04, 48.45], [-0.68, 2.04, 48.11], [-1.6, 3.49, 48.46], [-2.1, 6.34, 47.64], [-0.89, 4.93, 47.6], [-6.55, 7.02, 47.58], [-1.56, 0.6, 47.4], [-5.93, 0.53, 45.66], [-2.41, 7.01, 45.59], [-1.9, 0.97, 45.52], [-2.92, 2.51, 45.52], [-0.25, 1.32, 44.72], [-5.33, 8.03, 44.65], [0.53, 6.01, 44.61], [-0.73, 7.76, 44.52], [-1.95, 3.59, 42.77], [-0.56, 1.95, 42.73], [-1.07, 8.1, 42.66], [-4.2, 1.53, 42.6], [-1.54, 0.32, 41.81], [1.79, 7.05, 41.74], [-0.78, 5.04, 41.68], [-2.04, 6.79, 41.63], [-3.24, 2.6, 39.87], [-1.85, 0.95, 39.82], [-2.36, 7.11, 39.76], [-5.49, 0.53, 39.69], [-0.73, 7.43, 38.91], [0.5, 6.06, 38.84], [-5.22, 8.1, 38.78], [-0.17, 1.74, 38.73], [-4.53, 1.6, 36.96], [-1.04, 8.06, 36.92], [-0.5, 2.06, 36.85], [-1.53, 3.59, 36.79], [-2.02, 6.44, 36.0], [-0.79, 5.06, 35.93], [-6.51, 7.11, 35.87], [-1.46, 0.75, 35.82], [-5.79, 0.62, 34.07], [-2.33, 7.06, 34.0], [-1.78, 1.07, 33.97], [-2.82, 2.6, 33.87], [-0.16, 1.38, 33.09], [-7.29, 0.03, 33.09], [0.57, 6.08, 33.06], [-0.63, 7.87, 32.93], [-1.81, 3.74, 31.18], [-0.56, 2.01, 31.1], [-3.02, 0.03, 31.04], [-4.09, 1.55, 30.9], [-1.4, 0.32, 30.07], [1.86, 7.22, 30.67], [-0.64, 5.18, 29.97], [-1.89, 6.88, 30.09], [0.63, 5.56, 48.45], [-6.45, 3.99, 48.45], [-3.83, 6.09, 48.11], [-4.75, 7.54, 48.46], [-7.36, 2.29, 47.64], [-6.14, 0.87, 47.6], [-3.4, 2.96, 47.58], [-4.71, 4.65, 47.4], [-0.68, 4.58, 45.66], [0.74, 2.95, 45.59], [-5.05, 5.03, 45.52], [-6.07, 6.57, 45.52], [-3.41, 5.37, 44.72], [-2.18, 3.97, 44.65], [-4.73, 1.96, 44.61], [-5.99, 3.71, 44.52], [-5.1, 7.65, 42.77], [-3.71, 6.0, 42.73], [-6.32, 4.05, 42.66], [1.05, 5.58, 42.6], [-4.69, 4.38, 41.81], [-3.46, 3.0, 41.74], [-6.03, 0.99, 41.68], [-7.29, 2.74, 41.63], [-6.39, 6.65, 39.87], [-5.0, 5.01, 39.82], [-7.61, 3.05, 39.76], [-0.24, 4.59, 39.69], [-5.98, 3.38, 38.91], [-4.75, 2.0, 38.84], [-2.07, 4.05, 38.78], [-3.33, 5.8, 38.73], [0.72, 5.66, 36.96], [-6.29, 4.01, 36.92], [-3.65, 6.11, 36.85], [-4.68, 7.65, 36.79], [-7.27, 2.38, 36.0], [-6.04, 1.0, 35.93], [-3.36, 3.05, 35.87], [-4.62, 4.8, 35.82], [-0.58, 4.64, 34.08], [-7.57, 3.0, 34.01], [-4.92, 5.11, 33.95], [-5.97, 6.65, 33.87], [-3.33, 5.47, 33.05], [-2.09, 4.1, 33.05], [-4.62, 2.03, 32.95], [-5.87, 3.78, 32.96], [-4.89, 7.76, 31.2], [-3.58, 6.04, 30.98], [-6.21, 4.12, 31.12], [1.15, 5.63, 31.05], [-4.61, 4.35, 30.17], [-3.28, 3.08, 30.27], [-6.01, 1.19, 30.01], [-7.29, 2.9, 30.2]], "relaxed_positions_A": [[-4.21, 2.88, 7.54], [-2.11, 4.11, 7.69], [-4.21, 6.38, 7.87], [-4.21, 0.54, 8.07], [-2.11, 1.65, 9.0], [-2.1, 4.52, 10.21], [-4.2, 5.74, 10.95], [-2.11, 8.04, 11.18], [-2.1, 2.23, 11.42], [-4.2, 3.44, 12.13], [-4.2, 6.19, 13.46], [-2.1, 7.38, 14.22], [-2.1, 1.58, 14.42], [-4.2, 3.88, 14.62], [-2.1, 5.07, 15.38], [-2.1, 7.83, 16.71], [-2.1, 0.91, 17.47], [-4.2, 3.21, 17.67], [-2.1, 5.51, 17.87], [-4.2, 6.7, 18.63], [-2.1, 1.35, 19.96], [-4.2, 2.54, 20.73], [-2.1, 4.84, 20.93], [-4.2, 7.15, 21.13], [-4.2, 0.23, 21.89], [-4.2, 2.98, 23.22], [-2.12, 4.2, 23.97], [-4.18, 6.53, 24.13], [-4.13, 0.65, 24.38], [-2.15, 1.98, 25.23], [-2.23, 4.7, 26.48], [-4.26, 6.15, 27.12], [-1.79, 7.98, 27.82], [-2.11, 2.62, 27.83], [-4.77, 4.1, 28.25], [-0.0, 2.88, 7.54], [-6.31, 4.11, 7.69], [-0.01, 6.38, 7.87], [-0.01, 0.54, 8.07], [-6.31, 1.65, 9.0], [-6.3, 4.52, 10.21], [-0.0, 5.74, 10.95], [-6.31, 8.04, 11.18], [-6.31, 2.23, 11.42], [0.0, 3.44, 12.13], [0.0, 6.19, 13.46], [-6.3, 7.38, 14.22], [-6.3, 1.58, 14.42], [0.0, 3.88, 14.62], [-6.3, 5.07, 15.38], [-6.3, 7.83, 16.71], [-6.3, 0.91, 17.47], [0.0, 3.21, 17.67], [-6.3, 5.51, 17.87], [0.0, 6.7, 18.63], [-6.3, 1.35, 19.96], [0.0, 2.54, 20.73], [-6.3, 4.84, 20.93], [0.0, 7.15, 21.13], [0.0, 0.23, 21.89], [0.0, 2.98, 23.22], [-6.3, 4.13, 23.96], [-0.01, 6.46, 24.19], [-0.05, 0.71, 24.4], [-6.26, 1.73, 24.99], [-6.23, 4.88, 26.27], [0.06, 5.62, 27.28], [-0.17, 0.19, 27.5], [-6.02, 2.12, 27.42], [0.4, 3.22, 28.31], [-4.63, 1.52, 48.47], [-1.2, 8.05, 48.47], [-0.68, 2.05, 48.13], [-1.61, 3.5, 48.49], [-2.11, 6.35, 47.66], [-0.89, 4.94, 47.62], [-6.56, 7.03, 47.6], [-1.56, 0.61, 47.42], [-5.94, 0.54, 45.68], [-2.42, 7.02, 45.61], [-1.9, 0.99, 45.54], [-2.92, 2.52, 45.54], [-0.26, 1.33, 44.74], [-5.34, 8.04, 44.67], [0.52, 6.03, 44.63], [-0.74, 7.78, 44.55], [-1.95, 3.61, 42.8], [-0.57, 1.96, 42.75], [-1.08, 8.11, 42.68], [-4.21, 1.54, 42.62], [-1.55, 0.33, 41.84], [1.79, 7.06, 41.77], [-0.78, 5.06, 41.7], [-2.04, 6.81, 41.65], [-3.24, 2.61, 39.89], [-1.86, 0.96, 39.85], [-2.37, 7.12, 39.78], [-5.5, 0.54, 39.71], [-0.74, 7.45, 38.93], [0.5, 6.07, 38.86], [-5.23, 8.12, 38.8], [-0.18, 1.76, 38.75], [-4.54, 1.61, 36.99], [-1.05, 8.08, 36.94], [-0.5, 2.07, 36.87], [-1.54, 3.6, 36.81], [-2.03, 6.45, 36.03], [-0.79, 5.07, 35.96], [-6.52, 7.12, 35.9], [-1.47, 0.76, 35.85], [-5.8, 0.64, 34.09], [-2.34, 7.07, 34.02], [-1.78, 1.08, 33.98], [-2.82, 2.61, 33.89], [-0.17, 1.38, 33.11], [-7.3, 0.04, 33.1], [0.57, 6.09, 33.06], [-0.63, 7.88, 32.96], [-1.81, 3.76, 31.2], [-0.57, 2.01, 31.11], [-3.02, 0.03, 31.05], [-4.09, 1.56, 30.92], [-1.41, 0.32, 30.09], [1.86, 7.22, 30.65], [-0.65, 5.2, 29.95], [-1.9, 6.88, 30.12], [0.62, 5.58, 48.47], [-6.46, 4.0, 48.47], [-3.84, 6.11, 48.13], [-4.76, 7.55, 48.49], [-7.36, 2.3, 47.66], [-6.15, 0.89, 47.62], [-3.41, 2.97, 47.6], [-4.72, 4.66, 47.42], [-0.68, 4.59, 45.68], [0.73, 2.97, 45.61], [-5.06, 5.04, 45.54], [-6.07, 6.58, 45.54], [-3.41, 5.38, 44.74], [-2.19, 3.99, 44.67], [-4.73, 1.97, 44.63], [-5.99, 3.72, 44.55], [-5.11, 7.66, 42.8], [-3.72, 6.01, 42.75], [-6.33, 4.06, 42.68], [1.04, 5.6, 42.62], [-4.7, 4.39, 41.84], [-3.47, 3.01, 41.77], [-6.04, 1.0, 41.7], [-7.29, 2.75, 41.65], [-6.4, 6.66, 39.89], [-5.01, 5.02, 39.85], [-7.62, 3.06, 39.78], [-0.25, 4.6, 39.71], [-5.99, 3.39, 38.93], [-4.76, 2.01, 38.86], [-2.07, 4.06, 38.8], [-3.33, 5.81, 38.75], [0.72, 5.67, 36.99], [-6.3, 4.02, 36.94], [-3.66, 6.12, 36.87], [-4.69, 7.66, 36.81], [-7.28, 2.4, 36.03], [-6.05, 1.02, 35.96], [-3.36, 3.07, 35.9], [-4.62, 4.82, 35.85], [-0.58, 4.66, 34.1], [-7.58, 3.01, 34.02], [-4.92, 5.12, 33.97], [-5.97, 6.66, 33.9], [-3.34, 5.48, 33.07], [-2.09, 4.11, 33.06], [-4.62, 2.04, 32.95], [-5.87, 3.8, 32.98], [-4.9, 7.77, 31.23], [-3.6, 6.04, 30.99], [-6.22, 4.11, 31.12], [1.14, 5.64, 31.05], [-4.61, 4.34, 30.18], [-3.28, 3.08, 30.27], [-6.0, 1.18, 30.01], [-7.28, 2.88, 30.24]], "largest_force_eV_per_A": 0.05}, "run_times": ["structure search with the learned potential PET-MAD and D3 (182 atoms): 589 s on 16 vCPUs (AMD EPYC).", "r²SCAN+rVV10 potentials and edges of a bulk crystal in our DFT code, 2 runs (5 to 8 atoms): 5 s each on 16 vCPUs (AMD EPYC).", "HSE06 band edges of a bulk crystal in our DFT code, 2 runs (5 to 8 atoms): 7 to 9 s each on 16 vCPUs (AMD EPYC).", "r²SCAN+rVV10 relaxation of a slab in our DFT code, 3 runs (70 to 182 atoms): 47 to 459 s each on 16 vCPUs (AMD EPYC).", "r²SCAN+rVV10 single point of a slab in our DFT code, 3 runs (70 to 182 atoms): 65 to 647 s each on 16 vCPUs (AMD EPYC)."]}